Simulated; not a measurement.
{"material": "Fm-3m HfO₂(111) on F-43m GaN(110)", "family": "junctions of semiconductors and insulators", "design": {"substrate": "GaN F-43m", "film": "HfO2 Fm-3m", "fit": 1}, "method": "One abrupt interface between two stoichiometric slabs in vacuum, at 0 K, with the film strained to the substrate. Indices are on the axes of each space group's standard setting. Each crystal was relaxed beforehand in r²SCAN+rVV10 in VASP. The learned potential PET-MAD ranked its faces and endings, and with D3 chose the arrangement, and but for magnetic metals and some other magnets set the film's thinning and inner displacements and each slab's far face, which DFT holds as they are. r²SCAN+rVV10 in our DFT code (PAW, 480 eV, dipole correction) relaxed up to 6 Å on each side of the interface, and the same atoms of each slab alone, for up to three pairs of endings. The values are those of the pair with the highest work of separation less the cost of its two cuts, which is the potential's less what the bare slabs gain in DFT. Band edges are those of the unstrained bulk crystals in HSE06, plus any spin–orbit shift from r²SCAN in VASP, lined up by the atoms' potentials in each slab's middle, and followed to the interface along any field there.", "check_against_measurements": {"summary": "The valence offsets were compared with published measurements on 103 pairs, whatever face was measured, and the conduction offsets on 40, many of them derived from measured gaps. They were 0.91 and 0.93 eV off (root mean square). Half of the valence offsets were within 0.38 eV, but 19 missed by over 1 eV, and the worst by 3.9 eV. Sorted afterwards, those with a face that is said to be made neutral by a partly filled plane, or with a warning of a field, did no better than predicting no change, and those with a gap of over 6 eV were about 1.2 eV off. The work and the dipole are unchecked. About a fifth of the library was added after this comparison: most of its magnets, ordered alloys and semimetals, every crystal of over 24 atoms, and those with Pr, Nd or a noble gas.", "properties": {"valence offset": {"bar": "missed, with a mean error in a change of 0.92 eV, against a bar of 0.35 and 1.76 for predicting no change", "least_change_taken_as_resolved": "0.95 eV"}, "conduction offset": {"bar": "missed, with a mean error in a change of 0.70 eV, against a bar of 0.35 and 1.42 for predicting no change", "least_change_taken_as_resolved": "0.95 eV"}}}, "known_limit": "Our DFT code often warns that a k-mesh, which is shifted off Γ, lacks the crystal's symmetry. For 107 bulk crystals with that warning, the HSE06 gaps were within 0.1 eV of VASP's. Its effect on the slabs is untested.", "warnings": ["Nothing tests how far the two crystals would react in time, or whether this interface could be grown. Other faces, endings or oxygen contents can give very different values."], "substrate": {"formula": "GaN", "space_group": "F-43m", "lattice_lengths_A": [4.497, 4.497, 4.497], "face": "(110)", "cells_in_the_ending": 1, "outer_planes_before_relaxing": "GaN, GaN at 1.6 Å", "on_the_relaxed_bare_face": "each element's outermost atom lies at a depth of 0.0 Å for N and 0.2 Å for Ga", "hse06_gap_eV": 3.0, "r2scan_rvv10_gap_without_spin_orbit_coupling_eV": 2.14, "spin_orbit_coupling_included": true, "bare_ionisation_energy_eV": 6.66, "bare_electron_affinity_eV": 3.66}, "film": {"formula": "HfO2", "space_group": "Fm-3m", "lattice_lengths_A": [5.038, 5.038, 5.038], "face": "(111)", "cells_in_the_ending": 1, "outer_planes_before_relaxing": "O, Hf at 0.7 Å, O at 1.5 Å, O at 2.9 Å", "on_the_relaxed_bare_face": "each element's outermost atom lies at a depth of 0.0 Å for O and 0.7 Å for Hf", "note": "The lattice lengths are the unstrained crystal's, and the bare levels the strained film's.", "hse06_gap_eV": 5.43, "r2scan_rvv10_gap_without_spin_orbit_coupling_eV": 4.29, "spin_orbit_coupling_included": true, "bare_ionisation_energy_eV": 7.75, "bare_electron_affinity_eV": 2.32}, "fit": "5 cells of HfO₂(111) on 4 of GaN(110), with [1-21] along [1-10], in 57.2 Å² and 201 atoms; the film is strained by +3.1% and +1.0% in the plane and −2.1% along its normal", "values": {"valence_offset_eV": -1.1, "conduction_offset_eV": 1.33, "work_of_separation_J_per_m2": 2.12, "shortest_distance_across_A": 1.87, "interface_dipole_eV": -0.01, "alignment": "straddling (type I), with the lower conduction edge in GaN and the higher valence edge in GaN"}, "standard_errors": {}, "definitions": {"valence_offset_eV": "The film's valence edge less the substrate's.", "conduction_offset_eV": "The film's conduction edge less the substrate's.", "work_of_separation_J_per_m2": "The energy to part the interface into two relaxed slabs, with the film still strained.", "shortest_distance_across_A": "The shortest distance between an atom of the substrate and one of the film.", "interface_dipole_eV": "How far joining raises the film's levels against the substrate's, from where a common vacuum level puts them."}, "search": ["the learned potential PET-MAD, with D3's dispersion, relaxed 32 placings, and has a work of separation of 2.02 J/m² for this one", "GaN ends, before relaxing and in one cell of its face, in GaN, GaN at 1.6 Å", "HfO₂ ends, before relaxing and in one cell of its face, in O, Hf at 0.7 Å, O at 1.5 Å, O at 2.9 Å"], "other_endings": [], "bonding": "shortest distance across 1.87 Å (O–Ga, the film's atom first); contacts within 1.17 times their covalent radii and 0.7 Å of both atoms' shortest: O–Ga 7.0 per nm² at 1.87–1.97 Å, Hf–N 8.7 per nm² at 2.17–2.87 Å", "structure": {"cell_A": [[-6.359, 0.0, 0.0], [-3.18, -8.993, 0.0], [0.0, 0.0, 51.2]], "symbols": "Ga N Ga N Ga N Ga N Ga N Ga N Ga N Ga N Ga N Ga N Ga N Ga N Ga N Ga N Ga N Ga N Ga N Ga N Ga N Ga N Ga N Ga N Ga N Ga N Ga N Ga N Ga N Ga N Ga N Ga N Ga N Ga N Ga N Ga N Ga N Ga N Ga N Ga N Ga N Ga N Ga N Ga N Ga N Ga N Ga N Ga N Ga N Ga N O Hf O O Hf O O Hf O O Hf O O Hf O O Hf O O Hf O O Hf O O Hf O O Hf O O Hf O O Hf O O Hf O O Hf O O Hf O O Hf O O Hf O O Hf O O Hf O O Hf O O Hf O O Hf O O Hf O O Hf O O Hf O O Hf O O Hf O O Hf O O Hf O O Hf O O Hf O O Hf O O Hf O O Hf O O Hf O", "substrate_atoms": 96, "positions_from_the_learned_potential_A": [[-4.77, -2.03, 6.95], [-3.18, -1.13, 6.72], [-6.36, -4.48, 8.28], [-4.77, -3.38, 8.32], [-4.77, -2.24, 9.93], [-6.36, -1.11, 9.91], [-6.36, -4.5, 11.5], [-4.77, -3.37, 11.5], [-4.77, -2.25, 13.09], [-6.36, -1.12, 13.09], [-3.18, -4.5, 14.68], [-4.77, -3.37, 14.68], [-4.77, -2.25, 16.27], [-3.18, -1.12, 16.27], [-6.36, -4.5, 17.86], [-4.77, -3.37, 17.86], [-4.77, -2.26, 19.46], [-6.36, -1.13, 19.43], [-6.36, -4.5, 21.01], [-4.77, -3.38, 21.05], [-4.8, -2.29, 22.71], [-6.36, -1.14, 22.56], [-6.43, -4.44, 24.08], [-4.83, -3.45, 24.29], [-1.59, -2.03, 6.95], [-6.36, -1.13, 6.72], [-3.18, -4.48, 8.28], [-1.59, -3.38, 8.32], [-1.59, -2.24, 9.93], [-3.18, -1.11, 9.91], [-3.18, -4.5, 11.5], [-1.59, -3.37, 11.5], [-1.59, -2.25, 13.09], [-3.18, -1.12, 13.09], [-6.36, -4.5, 14.68], [-1.59, -3.37, 14.68], [-1.59, -2.25, 16.27], [-6.36, -1.12, 16.27], [-3.18, -4.5, 17.86], [-1.59, -3.37, 17.86], [-1.59, -2.25, 19.45], [-3.18, -1.13, 19.42], [-3.18, -4.49, 21.02], [-1.58, -3.37, 21.03], [-1.58, -2.24, 22.65], [-3.19, -1.17, 22.55], [-3.17, -4.35, 24.08], [-1.61, -3.28, 24.28], [-4.77, -6.53, 6.95], [-3.18, -5.63, 6.72], [-6.36, -8.98, 8.28], [-4.77, -7.88, 8.32], [-4.77, -6.74, 9.93], [-6.36, -5.61, 9.91], [-3.18, 0.0, 11.5], [-4.77, -7.87, 11.5], [-4.77, -6.74, 13.09], [-6.36, -5.62, 13.09], [-0.0, 0.0, 14.68], [-4.77, -7.87, 14.68], [-4.77, -6.74, 16.27], [-3.18, -5.62, 16.27], [-3.18, 0.0, 17.86], [-4.77, -7.87, 17.86], [-4.77, -6.75, 19.45], [-6.36, -5.63, 19.43], [-3.19, -0.0, 20.99], [-4.77, -7.86, 21.05], [-4.75, -6.7, 22.66], [-6.38, -5.64, 22.58], [-6.34, -8.88, 23.93], [-4.71, -7.87, 24.21], [-7.95, -6.53, 6.95], [-6.36, -5.63, 6.72], [-3.18, -8.98, 8.28], [-7.95, -7.88, 8.32], [-7.95, -6.74, 9.93], [-3.18, -5.61, 9.91], [0.0, 0.0, 11.5], [-7.95, -7.87, 11.5], [-7.95, -6.74, 13.09], [-3.18, -5.62, 13.09], [-3.18, 0.0, 14.68], [-7.95, -7.87, 14.68], [-7.95, -6.74, 16.27], [-6.36, -5.62, 16.27], [0.0, 0.0, 17.86], [-7.95, -7.87, 17.86], [-7.95, -6.74, 19.45], [-3.18, -5.62, 19.44], [-3.18, -8.99, 21.01], [-7.95, -7.87, 21.02], [-7.96, -6.76, 22.64], [-3.16, -5.61, 22.61], [-9.5, -8.98, 24.08], [-7.92, -7.89, 24.21], [-7.26, -4.14, 44.48], [-5.03, -4.13, 43.71], [-6.17, -5.93, 43.01], [-5.07, -4.14, 41.61], [-6.13, -5.94, 40.9], [-7.19, -4.14, 40.2], [-6.1, -5.93, 38.73], [-7.16, -4.13, 38.04], [-5.05, -4.13, 37.34], [-7.16, -4.13, 35.88], [-5.04, -4.13, 35.19], [-6.11, -5.93, 34.5], [-5.04, -4.13, 33.04], [-6.1, -5.93, 32.34], [-7.17, -4.13, 31.65], [-6.24, -5.86, 30.14], [-7.16, -4.07, 29.5], [-4.99, -4.07, 28.8], [-6.94, -3.81, 27.09], [-4.94, -4.26, 26.68], [-6.19, -5.72, 25.56], [-4.08, -5.93, 44.48], [-8.21, -5.93, 43.71], [-2.99, -7.73, 43.01], [-8.25, -5.93, 41.61], [-2.95, -7.73, 40.9], [-4.01, -5.93, 40.2], [-2.92, -7.73, 38.73], [-3.99, -5.93, 38.04], [-8.23, -5.93, 37.34], [-3.98, -5.93, 35.88], [-8.22, -5.93, 35.19], [-2.93, -7.73, 34.5], [-8.22, -5.93, 33.04], [-2.93, -7.73, 32.34], [-3.99, -5.93, 31.65], [-9.06, -7.69, 30.14], [-3.95, -5.97, 29.5], [-8.28, -5.76, 28.5], [-4.64, -6.09, 27.54], [-7.97, -6.14, 26.55], [-2.86, -7.75, 26.58], [-0.9, -0.54, 44.48], [-5.03, -0.54, 43.71], [-6.17, -2.34, 43.01], [-5.07, -0.54, 41.61], [-6.13, -2.34, 40.9], [-0.83, -0.54, 40.2], [-6.1, -2.34, 38.73], [-0.81, -0.54, 38.04], [-5.05, -0.54, 37.34], [-0.8, -0.54, 35.88], [-5.04, -0.54, 35.19], [-6.11, -2.34, 34.5], [-5.04, -0.54, 33.04], [-6.1, -2.34, 32.34], [-0.81, -0.54, 31.65], [-6.09, -2.34, 30.21], [-0.8, -0.54, 29.5], [-5.12, -0.68, 28.6], [-1.38, -0.41, 27.51], [-4.78, -0.48, 26.63], [-6.32, -1.25, 25.57], [-7.26, -7.73, 44.48], [-5.03, -7.73, 43.71], [-2.99, -0.54, 43.01], [-5.07, -7.73, 41.61], [-2.95, -0.54, 40.9], [-7.19, -7.73, 40.2], [-2.92, -0.54, 38.73], [-7.16, -7.73, 38.04], [-5.05, -7.73, 37.34], [-7.16, -7.73, 35.88], [-5.04, -7.73, 35.19], [-2.93, -0.54, 34.5], [-5.04, -7.73, 33.04], [-2.93, -0.54, 32.34], [-7.17, -7.73, 31.65], [-3.04, -0.61, 30.16], [-7.04, -7.73, 29.55], [-4.96, -7.74, 29.45], [-6.8, -7.77, 27.36], [-4.9, -7.73, 26.37], [-2.97, -0.66, 25.62], [-4.08, -2.34, 44.48], [-1.86, -2.34, 43.71], [-2.99, -4.14, 43.01], [-1.89, -2.34, 41.61], [-2.95, -4.14, 40.9], [-4.01, -2.34, 40.2], [-2.92, -4.13, 38.73], [-3.99, -2.34, 38.04], [-1.87, -2.34, 37.34], [-3.98, -2.34, 35.88], [-1.87, -2.34, 35.19], [-2.93, -4.13, 34.5], [-1.86, -2.34, 33.04], [-2.93, -4.13, 32.34], [-3.99, -2.34, 31.65], [-2.87, -4.16, 30.22], [-3.94, -2.4, 29.51], [-1.88, -2.4, 28.76], [-3.86, -2.48, 27.08], [-1.73, -2.17, 26.54], [-3.12, -5.04, 25.82]], "relaxed_positions_A": [[-4.77, -2.03, 6.95], [-3.18, -1.13, 6.72], [-6.36, -4.48, 8.28], [-4.77, -3.38, 8.32], [-4.77, -2.24, 9.93], [-6.36, -1.11, 9.91], [-6.36, -4.5, 11.5], [-4.77, -3.37, 11.5], [-4.77, -2.25, 13.09], [-6.36, -1.12, 13.09], [-3.18, -4.5, 14.68], [-4.77, -3.37, 14.68], [-4.77, -2.25, 16.27], [-3.18, -1.12, 16.27], [-6.36, -4.5, 17.86], [-4.77, -3.37, 17.86], [-4.77, -2.26, 19.46], [-6.36, -1.13, 19.44], [-6.36, -4.5, 21.01], [-4.77, -3.38, 21.06], [-4.79, -2.28, 22.72], [-6.35, -1.14, 22.57], [-6.43, -4.43, 24.08], [-4.83, -3.44, 24.31], [-1.59, -2.03, 6.95], [-6.36, -1.13, 6.72], [-3.18, -4.48, 8.28], [-1.59, -3.38, 8.32], [-1.59, -2.24, 9.93], [-3.18, -1.11, 9.91], [-3.18, -4.5, 11.5], [-1.59, -3.37, 11.5], [-1.59, -2.25, 13.09], [-3.18, -1.12, 13.09], [-6.36, -4.5, 14.68], [-1.59, -3.37, 14.68], [-1.59, -2.25, 16.27], [-6.36, -1.12, 16.27], [-3.18, -4.5, 17.86], [-1.59, -3.37, 17.86], [-1.59, -2.25, 19.45], [-3.18, -1.13, 19.43], [-3.17, -4.49, 21.02], [-1.58, -3.37, 21.05], [-1.58, -2.24, 22.66], [-3.19, -1.17, 22.56], [-3.18, -4.34, 24.08], [-1.61, -3.27, 24.31], [-4.77, -6.53, 6.95], [-3.18, -5.63, 6.72], [-6.36, -8.98, 8.28], [-4.77, -7.88, 8.32], [-4.77, -6.74, 9.93], [-6.36, -5.61, 9.91], [-3.18, 0.0, 11.5], [-4.77, -7.87, 11.5], [-4.77, -6.74, 13.09], [-6.36, -5.62, 13.09], [0.0, 0.0, 14.68], [-4.77, -7.87, 14.68], [-4.77, -6.74, 16.27], [-3.18, -5.62, 16.27], [-3.18, 0.0, 17.86], [-4.77, -7.87, 17.86], [-4.77, -6.75, 19.45], [-6.36, -5.62, 19.43], [-3.19, -0.0, 20.99], [-4.77, -7.86, 21.06], [-4.75, -6.69, 22.66], [-6.38, -5.64, 22.58], [-6.33, -8.86, 23.93], [-4.7, -7.86, 24.22], [-7.95, -6.53, 6.95], [-6.36, -5.63, 6.72], [-3.18, -8.98, 8.28], [-7.95, -7.88, 8.32], [-7.95, -6.74, 9.93], [-3.18, -5.61, 9.91], [0.0, 0.0, 11.5], [-7.95, -7.87, 11.5], [-7.95, -6.74, 13.09], [-3.18, -5.62, 13.09], [-3.18, 0.0, 14.68], [-7.95, -7.87, 14.68], [-7.95, -6.74, 16.27], [-6.36, -5.62, 16.27], [0.0, 0.0, 17.86], [-7.95, -7.87, 17.86], [-7.95, -6.74, 19.45], [-3.18, -5.62, 19.45], [-3.18, -8.99, 21.01], [-7.95, -7.87, 21.03], [-7.96, -6.76, 22.65], [-3.15, -5.6, 22.63], [-9.5, -8.97, 24.08], [-7.92, -7.87, 24.25], [-7.26, -4.14, 44.47], [-5.03, -4.14, 43.7], [-6.17, -5.94, 43.0], [-5.07, -4.14, 41.6], [-6.13, -5.94, 40.89], [-7.19, -4.14, 40.19], [-6.1, -5.94, 38.72], [-7.16, -4.14, 38.03], [-5.05, -4.14, 37.34], [-7.16, -4.14, 35.88], [-5.04, -4.14, 35.18], [-6.11, -5.94, 34.49], [-5.04, -4.14, 33.03], [-6.1, -5.94, 32.34], [-7.17, -4.14, 31.64], [-6.24, -5.86, 30.14], [-7.15, -4.07, 29.48], [-4.98, -4.07, 28.8], [-6.94, -3.81, 27.1], [-4.94, -4.26, 26.68], [-6.19, -5.72, 25.55], [-4.08, -5.94, 44.47], [-8.21, -5.94, 43.7], [-2.99, -7.74, 43.0], [-8.25, -5.94, 41.6], [-2.95, -7.74, 40.89], [-4.01, -5.94, 40.19], [-2.92, -7.74, 38.72], [-3.98, -5.94, 38.03], [-8.23, -5.94, 37.34], [-3.98, -5.94, 35.88], [-8.22, -5.94, 35.18], [-2.93, -7.74, 34.49], [-8.22, -5.94, 33.03], [-2.92, -7.73, 32.34], [-3.99, -5.94, 31.64], [-9.06, -7.7, 30.13], [-3.94, -5.98, 29.49], [-8.28, -5.78, 28.5], [-4.66, -6.08, 27.54], [-7.97, -6.14, 26.54], [-2.86, -7.75, 26.61], [-0.9, -0.54, 44.47], [-5.03, -0.54, 43.7], [-6.17, -2.34, 43.0], [-5.07, -0.54, 41.6], [-6.13, -2.34, 40.89], [-0.83, -0.54, 40.19], [-6.1, -2.34, 38.72], [-0.8, -0.54, 38.03], [-5.05, -0.54, 37.34], [-0.8, -0.54, 35.88], [-5.04, -0.54, 35.18], [-6.11, -2.34, 34.49], [-5.04, -0.54, 33.03], [-6.1, -2.34, 32.34], [-0.81, -0.54, 31.64], [-6.1, -2.34, 30.21], [-0.8, -0.54, 29.48], [-5.13, -0.69, 28.59], [-1.4, -0.41, 27.51], [-4.78, -0.48, 26.63], [-6.33, -1.24, 25.58], [-7.26, -7.74, 44.47], [-5.03, -7.74, 43.7], [-2.99, -0.54, 43.0], [-5.07, -7.74, 41.6], [-2.95, -0.54, 40.89], [-7.19, -7.74, 40.19], [-2.92, -0.54, 38.72], [-7.16, -7.73, 38.03], [-5.05, -7.74, 37.34], [-7.16, -7.74, 35.88], [-5.04, -7.73, 35.18], [-2.93, -0.54, 34.49], [-5.04, -7.74, 33.03], [-2.92, -0.54, 32.34], [-7.17, -7.74, 31.64], [-3.05, -0.61, 30.15], [-7.03, -7.72, 29.53], [-4.95, -7.74, 29.45], [-6.8, -7.77, 27.35], [-4.89, -7.72, 26.37], [-2.97, -0.68, 25.61], [-4.08, -2.34, 44.47], [-1.85, -2.34, 43.7], [-2.99, -4.14, 43.0], [-1.89, -2.34, 41.6], [-2.95, -4.14, 40.89], [-4.01, -2.34, 40.19], [-2.92, -4.14, 38.72], [-3.98, -2.34, 38.03], [-1.87, -2.34, 37.34], [-3.98, -2.34, 35.88], [-1.86, -2.34, 35.18], [-2.93, -4.14, 34.49], [-1.86, -2.34, 33.03], [-2.92, -4.14, 32.34], [-3.99, -2.34, 31.64], [-2.87, -4.16, 30.22], [-3.94, -2.39, 29.49], [-1.88, -2.4, 28.77], [-3.86, -2.48, 27.1], [-1.74, -2.18, 26.52], [-3.13, -5.06, 25.83]], "largest_force_eV_per_A": 0.065}, "run_times": ["structure search with the learned potential PET-MAD and D3 (201 atoms): 915 s on 16 vCPUs (AMD EPYC).", "r²SCAN+rVV10 potentials and edges of a bulk crystal in our DFT code, 2 runs (2 to 3 atoms): 6 to 7 s each on 16 vCPUs (AMD EPYC, Intel Xeon).", "HSE06 band edges of a bulk crystal in our DFT code, 2 runs (2 to 3 atoms): 4 to 8 s each on 16 vCPUs (AMD EPYC, Intel Xeon).", "r²SCAN+rVV10 relaxation of a slab in our DFT code, 3 runs (96 to 201 atoms): 70 to 540 s each on 16 vCPUs (AMD EPYC).", "r²SCAN+rVV10 single point of a slab in our DFT code, 3 runs (96 to 201 atoms): 120 to 434 s each on 16 vCPUs (AMD EPYC, Intel Xeon)."]}